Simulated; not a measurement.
{"formula": "SrYPd2P2", "space_group": "P-3m1", "property": "Bader charges", "method": {"name": "r²SCAN, with Bader's analysis of the density", "program": "our DFT code", "known_error": "In our tests on over 100 crystals, our DFT code's and VASP's mean charges of an element differed by 0.01 e in the median, and by about 0.3 e at most, in perchlorates, where our DFT code's match a calculation with all the electrons."}, "notes": ["A Bader charge is not an oxidation state: in a salt it's usually smaller, and in an alloy it also counts how the atoms share the space.", "Our own script averages the atoms' charges, and gives any maximum of the density on a bond between two like atoms of a non-metal or metalloid to those atoms.", "Electrons between the atoms, as in an electride, count as an atom's unless the density has a maximum there."], "values": {"mean_charges_e": {"Sr": 1.43, "Y": 1.87, "Pd": -0.63, "P": -1.02}, "mean_basin_volumes_Å3": {"Sr": 18.4, "Y": 14.7, "Pd": 21.7, "P": 22.9}}, "structure": {"cell": {"a": 4.148, "c": 8.202}, "sites": [["Sr", "1a", 0, 0, 0], ["Y", "1b", 0, 0, 0.5], ["Pd", "2d", "1/3", "2/3", 0.2678], ["P", "2d", "1/3", "2/3", 0.7276]], "relaxed_in": "r²SCAN", "starting_structure": "a guess, made by putting other elements into a structure that a learned potential had relaxed, and scaling its cell"}, "ground_state": {"method": "r²SCAN", "program": "our DFT code", "energy_above_hull_meV_per_atom": 0, "magnetic_order": "none"}, "run_times": {"this_property": ["Our DFT code, r²SCAN single point with Bader charges (6 atoms, 882 k-points): 12 s on 4 vCPUs (AMD EPYC)."]}}